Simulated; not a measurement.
{"material": "Ia-3 Sc₂O₃(100) on Pmc2₁ AlGaN₂(010) [wurtzite (10-10)]", "family": "junctions of semiconductors and insulators", "design": {"substrate": "AlGaN2", "film": "Sc2O3", "fit": 1}, "method": "One abrupt interface between two stoichiometric slabs in vacuum, at 0 K, with the film strained to the substrate. Indices are on the axes of each space group's standard setting. Each crystal was relaxed beforehand in r²SCAN+rVV10 in VASP. The learned potential PET-MAD ranked its faces and endings, and with D3 chose the arrangement, and but for magnetic metals and some other magnets set the film's thinning and inner displacements and each slab's far face, which DFT holds as they are. r²SCAN+rVV10 in our DFT code (PAW, 480 eV, dipole correction) relaxed up to 6 Å on each side of the interface, and the same atoms of each slab alone, for up to three pairs of endings. The values are those of the pair with the highest work of separation less the cost of its two cuts, which is the potential's less what the bare slabs gain in DFT. Band edges are those of the unstrained bulk crystals in HSE06, plus any spin–orbit shift from r²SCAN in VASP, lined up by the atoms' potentials in each slab's middle, and followed to the interface along any field there.", "check_against_measurements": {"summary": "The valence offsets were compared with published measurements on 103 pairs, whatever face was measured, and the conduction offsets on 40, many of them derived from measured gaps. They were 0.91 and 0.93 eV off (root mean square). Half of the valence offsets were within 0.38 eV, but 19 missed by over 1 eV, and the worst by 3.9 eV. Sorted afterwards, those with a face that is said to be made neutral by a partly filled plane, or with a warning of a field, did no better than predicting no change, and those with a gap of over 6 eV were about 1.2 eV off. The work and the dipole are unchecked. About a fifth of the library was added after this comparison: most of its magnets, ordered alloys and semimetals, every crystal of over 24 atoms, and those with Pr, Nd or a noble gas.", "properties": {"valence offset": {"bar": "missed, with a mean error in a change of 0.92 eV, against a bar of 0.35 and 1.76 for predicting no change", "least_change_taken_as_resolved": "0.95 eV"}, "conduction offset": {"bar": "missed, with a mean error in a change of 0.70 eV, against a bar of 0.35 and 1.42 for predicting no change", "least_change_taken_as_resolved": "0.95 eV"}}}, "warnings": ["Under this face, AlGaN₂'s ordered cell has planes with unlike shares of Ga and Al, where a random alloy's are alike. So its bare levels and the values belong to this ordering and ending, and needn't be the alloy's.", "AlGaN₂ is a small ordered cell, which stands for a crystal whose mixed atoms are usually disordered. Its gap and band edges may differ from a random one's by a few tenths of an eV.", "Only those faces of Sc₂O₃ that have small cells were tried, so it may have one of lower energy.", "Nothing tests how far the two crystals would react in time, or whether this interface could be grown. Other faces, endings or oxygen contents can give very different values."], "caution": "Some of these results are doubtful; see the notes after them.", "substrate": {"formula": "AlGaN2", "space_group": "Pmc2_1", "lattice_lengths_A": [3.141, 5.435, 5.088], "face": "(010)", "cells_in_the_ending": 1, "outer_planes_before_relaxing": "GaN, AlN at 0.9 Å, AlN at 2.7 Å", "on_the_relaxed_bare_face": "each element's outermost atom lies at a depth of 0.0 Å for N, 0.2 Å for Ga and 0.8 Å for Al", "hse06_gap_eV": 4.39, "r2scan_rvv10_gap_without_spin_orbit_coupling_eV": 3.55, "spin_orbit_coupling_included": true, "bare_ionisation_energy_eV": 6.84, "bare_electron_affinity_eV": 2.45}, "film": {"formula": "Sc2O3", "space_group": "Ia-3", "lattice_lengths_A": [9.841, 9.841, 9.841], "face": "(100)", "cells_in_the_ending": 1, "outer_planes_before_relaxing": "O₂, Sc₂ at 1.2 Å, Sc₂ at 1.5 Å, O₆ at 2.3 Å (the cut goes through a plane of O₈, and leaves it partly filled, with O₂)", "on_the_relaxed_bare_face": "each element's outermost atom lies at a depth of 0.0 Å for O and 1.1 Å for Sc", "note": "The lattice lengths are the unstrained crystal's, and the bare levels the strained film's.", "hse06_gap_eV": 5.69, "r2scan_rvv10_gap_without_spin_orbit_coupling_eV": 4.42, "spin_orbit_coupling_included": false, "bare_ionisation_energy_eV": 7.91, "bare_electron_affinity_eV": 2.22}, "fit": "1 cell of Sc₂O₃(100) on 6 of AlGaN₂(010), with [010] along [100], in 95.9 Å² and 352 atoms; the film is strained by +3.4% and −4.2% in the plane and +0.7% along its normal", "values": {"valence_offset_eV": -1.16, "conduction_offset_eV": 0.13, "work_of_separation_J_per_m2": 1.11, "shortest_distance_across_A": 1.8, "interface_dipole_eV": -0.1, "alignment": "between types I and II, as the two conduction edges are nearly level"}, "standard_errors": {}, "definitions": {"valence_offset_eV": "The film's valence edge less the substrate's.", "conduction_offset_eV": "The film's conduction edge less the substrate's.", "work_of_separation_J_per_m2": "The energy to part the interface into two relaxed slabs, with the film still strained.", "shortest_distance_across_A": "The shortest distance between an atom of the substrate and one of the film.", "interface_dipole_eV": "How far joining raises the film's levels against the substrate's, from where a common vacuum level puts them."}, "search": ["the learned potential PET-MAD, with D3's dispersion, relaxed 30 placings of 2 pairs of endings, and has a work of separation of 1.17 J/m² for this one", "AlGaN₂ ends, before relaxing and in one cell of its face, in GaN, AlN at 0.9 Å, AlN at 2.7 Å", "Sc₂O₃ ends, before relaxing and in one cell of its face, in O₂, Sc₂ at 1.2 Å, Sc₂ at 1.5 Å, O₆ at 2.3 Å (the cut goes through a plane of O₈, and leaves it partly filled, with O₂)", "AlGaN₂'s indices are on its ordered cell's axes, and its (010) is the (10-10) face of its parent wurtzite"], "other_endings": ["in the same DFT with Sc₂O₃ ending in O, Sc₂ at 1.2 Å, Sc₂ at 1.5 Å, O₇ at 2.3 Å (the cut goes through a plane of O₈, and leaves it partly filled, with O), which ranks 0.21 J/m² behind: valence offset +0.43 eV, conduction offset +1.73 eV, dipole −0.23 eV and work of separation 1.02 J/m², with a bare ionisation energy of 6.18 eV for Sc₂O₃ and O–Ga nearest across (its joined cell's furthest atom, of O, moved 0.76 Å)"], "bonding": "shortest distance across 1.80 Å (O–Ga, the film's atom first); contacts within 1.17 times their covalent radii and 0.7 Å of both atoms' shortest: O–Ga 2.1 per nm² at 1.80–1.83 Å, Sc–N 2.1 per nm² at 2.40–2.50 Å, Sc–Ga 1.0 per nm² at 3.26 Å", "structure": {"cell_A": [[9.424, 0.0, 0.0], [0.0, 10.175, 0.0], [0.0, 0.0, 56.0]], "symbols": "Ga N Al N N Al N Ga Ga N Al N N Al N Ga Ga N Al N N Al N Ga Ga N Al N N Al N Ga Ga N Al N N Al N Ga Ga N Al N N Al N Ga Ga N Al N N Al N Ga Ga N Al N N Al N Ga Ga N Al N N Al N Ga Ga N Al N N Al N Ga Ga N Al N N Al N Ga Ga N Al N N Al N Ga Ga N Al N N Al N Ga Ga N Al N N Al N Ga Ga N Al N N Al N Ga Ga N Al N N Al N Ga Ga N Al N N Al N Ga Ga N Al N N Al N Ga Ga N Al N N Al N Ga Ga N Al N N Al N Ga Ga N Al N N Al N Ga Ga N Al N N Al N Ga Ga N Al N N Al N Ga Ga N Al N N Al N Ga O O Sc Sc Sc Sc O O O O O O O O O O Sc Sc Sc Sc Sc Sc Sc Sc O O O O O O O O O O O O Sc Sc Sc Sc Sc Sc Sc Sc O O O O O O O O O O O O Sc Sc Sc Sc Sc Sc Sc Sc O O O O O O O O O O O O Sc Sc Sc Sc Sc Sc Sc Sc O O O O O O O O O O O O Sc Sc Sc Sc Sc Sc Sc Sc O O O O O O O O O O O O Sc Sc Sc Sc Sc Sc Sc Sc O O O O O O O O O O O O Sc Sc Sc Sc Sc Sc Sc Sc O O O O O O O O O O Sc Sc Sc Sc O O", "substrate_atoms": 192, "positions_from_the_learned_potential_A": [[9.42, 0.17, 6.77], [0.0, 1.96, 6.56], [1.57, 2.53, 7.32], [1.57, 4.42, 7.43], [1.57, 1.89, 9.16], [1.57, 0.01, 9.24], [9.42, 4.5, 10.07], [9.42, 2.53, 10.09], [0.0, 0.0, 11.93], [0.0, 1.96, 11.96], [1.57, 2.54, 12.83], [1.57, 4.43, 12.87], [1.57, 1.89, 14.59], [1.57, 0.0, 14.63], [0.0, 4.51, 15.5], [0.0, 2.55, 15.53], [0.0, 0.0, 17.36], [0.0, 1.96, 17.39], [1.57, 2.54, 18.26], [1.57, 4.43, 18.3], [1.57, 1.89, 20.03], [1.57, 0.0, 20.07], [0.0, 4.51, 20.94], [0.0, 2.55, 20.97], [9.42, 10.16, 22.8], [0.01, 1.96, 22.82], [1.58, 2.57, 23.62], [1.56, 4.45, 23.76], [1.58, 1.89, 25.44], [1.57, 10.17, 25.53], [9.41, 4.51, 26.41], [0.01, 2.74, 26.01], [9.42, 5.26, 6.77], [0.0, 7.05, 6.56], [1.57, 7.62, 7.32], [1.57, 9.51, 7.43], [1.57, 6.98, 9.16], [1.57, 5.1, 9.24], [9.42, 9.59, 10.07], [9.42, 7.62, 10.09], [0.0, 5.09, 11.93], [0.0, 7.05, 11.96], [1.57, 7.63, 12.83], [1.57, 9.52, 12.87], [1.57, 6.98, 14.59], [1.57, 5.09, 14.63], [0.0, 9.6, 15.5], [0.0, 7.63, 15.53], [0.0, 5.09, 17.36], [0.0, 7.05, 17.39], [1.57, 7.63, 18.26], [1.57, 9.52, 18.3], [1.57, 6.98, 20.03], [1.57, 5.09, 20.07], [0.0, 9.6, 20.94], [0.0, 7.63, 20.97], [0.0, 5.09, 22.8], [9.41, 7.05, 22.82], [1.57, 7.63, 23.65], [1.56, 9.53, 23.73], [1.55, 6.99, 25.43], [1.58, 5.12, 25.61], [0.03, 9.62, 26.43], [9.42, 7.79, 26.13], [3.14, 0.17, 6.77], [3.14, 1.96, 6.56], [4.71, 2.53, 7.32], [4.71, 4.42, 7.43], [4.71, 1.89, 9.16], [4.71, 0.01, 9.24], [3.14, 4.5, 10.07], [3.14, 2.53, 10.09], [3.14, 0.0, 11.93], [3.14, 1.96, 11.96], [4.71, 2.54, 12.83], [4.71, 4.43, 12.87], [4.71, 1.89, 14.59], [4.71, 0.0, 14.63], [3.14, 4.51, 15.5], [3.14, 2.55, 15.53], [3.14, 0.0, 17.36], [3.14, 1.96, 17.39], [4.71, 2.54, 18.26], [4.71, 4.43, 18.3], [4.71, 1.89, 20.03], [4.71, 0.0, 20.07], [3.14, 4.51, 20.94], [3.14, 2.55, 20.97], [3.14, 10.16, 22.8], [3.15, 1.96, 22.82], [4.72, 2.55, 23.64], [4.74, 4.43, 23.77], [4.71, 1.87, 25.46], [4.69, 10.13, 25.6], [3.16, 4.51, 26.34], [3.15, 2.73, 26.1], [3.14, 5.26, 6.77], [3.14, 7.05, 6.56], [4.71, 7.62, 7.32], [4.71, 9.51, 7.43], [4.71, 6.98, 9.16], [4.71, 5.1, 9.24], [3.14, 9.59, 10.07], [3.14, 7.62, 10.09], [3.14, 5.09, 11.93], [3.14, 7.05, 11.96], [4.71, 7.63, 12.83], [4.71, 9.52, 12.87], [4.71, 6.98, 14.59], [4.71, 5.09, 14.63], [3.14, 9.6, 15.5], [3.14, 7.63, 15.53], [3.14, 5.09, 17.36], [3.14, 7.05, 17.39], [4.71, 7.63, 18.26], [4.71, 9.52, 18.3], [4.71, 6.98, 20.03], [4.71, 5.09, 20.07], [3.14, 9.6, 20.94], [3.14, 7.63, 20.97], [3.15, 5.08, 22.82], [3.14, 7.04, 22.81], [4.72, 7.64, 23.67], [4.69, 9.54, 23.74], [4.72, 6.98, 25.4], [4.74, 5.12, 25.61], [3.08, 9.66, 26.42], [3.16, 7.73, 26.21], [6.28, 0.17, 6.77], [6.28, 1.96, 6.56], [7.85, 2.53, 7.32], [7.85, 4.42, 7.43], [7.85, 1.89, 9.16], [7.85, 0.01, 9.24], [6.28, 4.5, 10.07], [6.28, 2.53, 10.09], [6.28, 0.0, 11.93], [6.28, 1.96, 11.96], [7.85, 2.54, 12.83], [7.85, 4.43, 12.87], [7.85, 1.89, 14.59], [7.85, 0.0, 14.63], [6.28, 4.51, 15.5], [6.28, 2.55, 15.53], [6.28, 0.0, 17.36], [6.28, 1.96, 17.39], [7.85, 2.54, 18.26], [7.85, 4.43, 18.3], [7.85, 1.89, 20.03], [7.85, 0.0, 20.07], [6.28, 4.51, 20.94], [6.28, 2.55, 20.97], [6.28, 10.14, 22.82], [6.28, 1.94, 22.82], [7.85, 2.54, 23.63], [7.85, 4.43, 23.74], [7.87, 1.85, 25.45], [7.84, 10.12, 25.6], [6.34, 4.44, 26.45], [6.29, 2.64, 26.1], [6.28, 5.26, 6.77], [6.28, 7.05, 6.56], [7.85, 7.62, 7.32], [7.85, 9.51, 7.43], [7.85, 6.98, 9.16], [7.85, 5.1, 9.24], [6.28, 9.59, 10.07], [6.28, 7.62, 10.09], [6.28, 5.09, 11.93], [6.28, 7.05, 11.96], [7.85, 7.63, 12.83], [7.85, 9.52, 12.87], [7.85, 6.98, 14.59], [7.85, 5.09, 14.63], [6.28, 9.6, 15.5], [6.28, 7.63, 15.53], [6.28, 5.09, 17.36], [6.28, 7.05, 17.39], [7.85, 7.63, 18.26], [7.85, 9.52, 18.3], [7.85, 6.98, 20.03], [7.85, 5.09, 20.07], [6.28, 9.6, 20.94], [6.28, 7.63, 20.97], [6.28, 5.09, 22.8], [6.29, 7.05, 22.81], [7.84, 7.64, 23.68], [7.87, 9.53, 23.75], [7.85, 6.98, 25.47], [7.86, 5.1, 25.54], [6.27, 9.59, 26.33], [6.25, 7.73, 26.38], [5.75, 0.88, 49.44], [3.43, 3.17, 49.44], [2.27, 4.06, 48.28], [6.92, 10.16, 48.28], [9.3, 7.11, 47.9], [4.59, 2.02, 48.33], [7.63, 8.31, 47.6], [3.16, 0.7, 47.3], [6.02, 3.34, 47.3], [1.55, 5.91, 47.6], [8.34, 0.94, 47.28], [0.85, 3.11, 47.28], [3.41, 3.43, 46.76], [0.86, 8.35, 46.8], [5.77, 0.61, 46.77], [8.32, 5.87, 46.81], [7.03, 2.07, 46.1], [2.15, 1.97, 46.11], [2.09, 7.01, 45.88], [7.09, 7.2, 45.88], [0.17, 4.46, 46.0], [4.22, 9.89, 45.95], [9.02, 9.76, 46.0], [4.96, 4.32, 45.94], [1.02, 0.57, 45.02], [3.48, 5.7, 45.08], [8.16, 3.47, 45.02], [5.71, 8.51, 45.08], [0.84, 6.05, 44.67], [8.34, 8.16, 44.67], [5.6, 3.01, 44.61], [3.58, 1.03, 44.61], [6.09, 5.78, 44.77], [1.34, 3.33, 44.58], [7.84, 0.71, 44.58], [3.09, 8.43, 44.78], [4.59, 7.11, 43.94], [9.3, 2.02, 43.86], [2.23, 10.0, 43.52], [6.94, 9.34, 43.53], [6.95, 4.21, 43.52], [2.24, 4.87, 43.53], [4.59, 2.02, 43.14], [9.3, 7.11, 43.14], [3.1, 3.34, 42.44], [7.81, 5.78, 42.44], [1.37, 8.44, 42.44], [6.09, 0.7, 42.44], [8.33, 3.05, 42.37], [0.85, 0.99, 42.37], [3.61, 6.09, 42.37], [5.57, 8.13, 42.37], [8.18, 8.52, 41.99], [5.72, 3.44, 41.99], [1.01, 5.69, 41.99], [3.46, 0.6, 41.99], [2.24, 7.11, 41.05], [6.95, 7.11, 41.05], [6.95, 2.02, 41.05], [2.24, 2.02, 41.05], [4.93, 9.65, 41.05], [8.96, 4.56, 41.05], [4.25, 4.57, 41.05], [0.22, 9.65, 41.05], [5.72, 5.69, 40.11], [8.18, 0.6, 40.11], [3.46, 8.52, 40.11], [1.01, 3.44, 40.11], [5.56, 0.99, 39.74], [3.62, 3.05, 39.74], [0.86, 8.13, 39.74], [8.32, 6.09, 39.74], [1.37, 0.7, 39.66], [6.08, 8.44, 39.67], [3.1, 5.78, 39.67], [7.81, 3.34, 39.66], [9.3, 2.02, 38.93], [4.59, 7.11, 38.93], [6.95, 4.91, 38.57], [2.24, 4.21, 38.58], [2.23, 9.3, 38.57], [6.95, 10.0, 38.58], [9.3, 7.11, 38.22], [4.59, 2.02, 38.22], [7.81, 8.43, 37.49], [3.1, 0.69, 37.48], [6.09, 3.35, 37.48], [1.37, 5.78, 37.49], [3.62, 8.13, 37.41], [5.56, 6.08, 37.41], [8.32, 1.0, 37.41], [0.86, 3.04, 37.41], [3.46, 3.44, 37.04], [1.01, 8.53, 37.03], [5.72, 0.6, 37.04], [8.18, 5.69, 37.04], [6.95, 2.02, 36.1], [2.24, 2.02, 36.1], [2.24, 7.1, 36.1], [6.95, 7.11, 36.1], [0.22, 4.56, 36.1], [4.25, 9.65, 36.1], [8.96, 9.65, 36.1], [4.93, 4.56, 36.1], [1.01, 0.6, 35.16], [3.46, 5.69, 35.16], [8.17, 3.44, 35.16], [5.72, 8.53, 35.16], [0.85, 6.08, 34.78], [8.33, 8.13, 34.78], [5.57, 3.04, 34.78], [3.61, 1.0, 34.78], [6.09, 5.78, 34.71], [1.37, 3.35, 34.71], [7.81, 0.69, 34.71], [3.1, 8.43, 34.71], [4.59, 7.11, 34.03], [9.3, 2.02, 34.01], [2.23, 9.96, 33.62], [6.97, 9.29, 33.62], [6.96, 4.26, 33.62], [2.21, 4.93, 33.62], [4.59, 2.02, 33.22], [9.3, 7.1, 33.27], [3.1, 3.35, 32.39], [7.82, 5.8, 32.52], [1.35, 8.42, 32.53], [6.09, 0.7, 32.38], [8.36, 3.08, 32.48], [0.82, 0.96, 32.48], [3.59, 6.13, 32.57], [5.59, 8.09, 32.56], [8.18, 8.54, 32.1], [5.73, 3.42, 32.1], [1.0, 5.67, 32.1], [3.45, 0.62, 32.09], [2.1, 7.07, 31.0], [7.07, 7.15, 31.01], [7.12, 2.12, 31.26], [2.06, 1.93, 31.27], [4.92, 9.43, 31.28], [9.01, 4.64, 31.07], [4.27, 4.78, 31.29], [0.18, 9.58, 31.09], [5.78, 5.64, 30.24], [8.3, 0.79, 30.31], [3.4, 8.57, 30.27], [0.87, 3.24, 30.29], [0.84, 8.22, 29.8], [8.34, 6.02, 29.8], [1.52, 0.75, 29.63], [6.0, 8.47, 29.97], [3.17, 5.72, 30.0], [7.66, 3.29, 29.6], [9.31, 2.0, 29.17], [4.58, 7.09, 29.19], [6.99, 5.11, 28.66], [2.2, 9.14, 28.68], [3.03, 7.44, 27.99], [6.07, 6.72, 27.89]], "relaxed_positions_A": [[9.42, 0.17, 6.77], [0.0, 1.96, 6.56], [1.57, 2.53, 7.32], [1.57, 4.42, 7.43], [1.57, 1.89, 9.16], [1.57, 0.01, 9.24], [9.42, 4.5, 10.07], [9.42, 2.53, 10.09], [0.0, 0.0, 11.93], [0.0, 1.96, 11.96], [1.57, 2.54, 12.83], [1.57, 4.43, 12.87], [1.57, 1.89, 14.59], [1.57, 0.0, 14.63], [0.0, 4.51, 15.5], [0.0, 2.55, 15.53], [0.0, 0.0, 17.36], [0.0, 1.96, 17.39], [1.57, 2.54, 18.26], [1.57, 4.43, 18.3], [1.57, 1.89, 20.03], [1.57, 0.0, 20.07], [0.0, 4.51, 20.94], [0.0, 2.55, 20.97], [9.42, 10.16, 22.8], [0.01, 1.96, 22.82], [1.58, 2.57, 23.63], [1.57, 4.45, 23.76], [1.57, 1.89, 25.44], [1.57, 10.17, 25.53], [9.41, 4.5, 26.4], [0.01, 2.73, 26.01], [9.42, 5.26, 6.77], [0.0, 7.05, 6.56], [1.57, 7.62, 7.32], [1.57, 9.51, 7.43], [1.57, 6.98, 9.16], [1.57, 5.1, 9.24], [9.42, 9.59, 10.07], [9.42, 7.62, 10.09], [0.0, 5.09, 11.93], [0.0, 7.05, 11.96], [1.57, 7.63, 12.83], [1.57, 9.52, 12.87], [1.57, 6.98, 14.59], [1.57, 5.09, 14.63], [0.0, 9.6, 15.5], [0.0, 7.63, 15.53], [0.0, 5.09, 17.36], [0.0, 7.05, 17.39], [1.57, 7.63, 18.26], [1.57, 9.52, 18.3], [1.57, 6.98, 20.03], [1.57, 5.09, 20.07], [0.0, 9.6, 20.94], [0.0, 7.63, 20.97], [0.01, 5.09, 22.81], [9.41, 7.05, 22.81], [1.57, 7.63, 23.65], [1.57, 9.52, 23.73], [1.55, 6.98, 25.43], [1.59, 5.11, 25.62], [0.04, 9.6, 26.43], [9.43, 7.78, 26.15], [3.14, 0.17, 6.77], [3.14, 1.96, 6.56], [4.71, 2.53, 7.32], [4.71, 4.42, 7.43], [4.71, 1.89, 9.16], [4.71, 0.01, 9.24], [3.14, 4.5, 10.07], [3.14, 2.53, 10.09], [3.14, 0.0, 11.93], [3.14, 1.96, 11.96], [4.71, 2.54, 12.83], [4.71, 4.43, 12.87], [4.71, 1.89, 14.59], [4.71, 0.0, 14.63], [3.14, 4.51, 15.5], [3.14, 2.55, 15.53], [3.14, 0.0, 17.36], [3.14, 1.96, 17.39], [4.71, 2.54, 18.26], [4.71, 4.43, 18.3], [4.71, 1.89, 20.03], [4.71, 0.0, 20.07], [3.14, 4.51, 20.94], [3.14, 2.55, 20.97], [3.14, 10.16, 22.8], [3.15, 1.96, 22.82], [4.72, 2.55, 23.65], [4.74, 4.43, 23.77], [4.71, 1.87, 25.46], [4.7, 10.13, 25.6], [3.17, 4.49, 26.35], [3.15, 2.71, 26.11], [3.14, 5.26, 6.77], [3.14, 7.05, 6.56], [4.71, 7.62, 7.32], [4.71, 9.51, 7.43], [4.71, 6.98, 9.16], [4.71, 5.1, 9.24], [3.14, 9.59, 10.07], [3.14, 7.62, 10.09], [3.14, 5.09, 11.93], [3.14, 7.05, 11.96], [4.71, 7.63, 12.83], [4.71, 9.52, 12.87], [4.71, 6.98, 14.59], [4.71, 5.09, 14.63], [3.14, 9.6, 15.5], [3.14, 7.63, 15.53], [3.14, 5.09, 17.36], [3.14, 7.05, 17.39], [4.71, 7.63, 18.26], [4.71, 9.52, 18.3], [4.71, 6.98, 20.03], [4.71, 5.09, 20.07], [3.14, 9.6, 20.94], [3.14, 7.63, 20.97], [3.16, 5.09, 22.83], [3.14, 7.04, 22.81], [4.72, 7.64, 23.68], [4.69, 9.53, 23.74], [4.72, 6.98, 25.41], [4.74, 5.11, 25.62], [3.09, 9.66, 26.41], [3.16, 7.73, 26.22], [6.28, 0.17, 6.77], [6.28, 1.96, 6.56], [7.85, 2.53, 7.32], [7.85, 4.42, 7.43], [7.85, 1.89, 9.16], [7.85, 0.01, 9.24], [6.28, 4.5, 10.07], [6.28, 2.53, 10.09], [6.28, 0.0, 11.93], [6.28, 1.96, 11.96], [7.85, 2.54, 12.83], [7.85, 4.43, 12.87], [7.85, 1.89, 14.59], [7.85, 0.0, 14.63], [6.28, 4.51, 15.5], [6.28, 2.55, 15.53], [6.28, 0.0, 17.36], [6.28, 1.96, 17.39], [7.85, 2.54, 18.26], [7.85, 4.43, 18.3], [7.85, 1.89, 20.03], [7.85, 0.0, 20.07], [6.28, 4.51, 20.94], [6.28, 2.55, 20.97], [6.28, 10.15, 22.83], [6.28, 1.94, 22.82], [7.85, 2.54, 23.63], [7.85, 4.43, 23.74], [7.87, 1.85, 25.45], [7.84, 10.12, 25.61], [6.34, 4.43, 26.46], [6.29, 2.63, 26.11], [6.28, 5.26, 6.77], [6.28, 7.05, 6.56], [7.85, 7.62, 7.32], [7.85, 9.51, 7.43], [7.85, 6.98, 9.16], [7.85, 5.1, 9.24], [6.28, 9.59, 10.07], [6.28, 7.62, 10.09], [6.28, 5.09, 11.93], [6.28, 7.05, 11.96], [7.85, 7.63, 12.83], [7.85, 9.52, 12.87], [7.85, 6.98, 14.59], [7.85, 5.09, 14.63], [6.28, 9.6, 15.5], [6.28, 7.63, 15.53], [6.28, 5.09, 17.36], [6.28, 7.05, 17.39], [7.85, 7.63, 18.26], [7.85, 9.52, 18.3], [7.85, 6.98, 20.03], [7.85, 5.09, 20.07], [6.28, 9.6, 20.94], [6.28, 7.63, 20.97], [6.28, 5.09, 22.81], [6.29, 7.05, 22.81], [7.84, 7.64, 23.69], [7.87, 9.52, 23.75], [7.86, 6.97, 25.48], [7.86, 5.09, 25.54], [6.27, 9.6, 26.34], [6.26, 7.73, 26.38], [5.74, 0.88, 49.45], [3.43, 3.17, 49.45], [2.27, 4.06, 48.29], [6.91, 10.16, 48.29], [9.3, 7.11, 47.91], [4.59, 2.02, 48.34], [7.63, 8.31, 47.61], [3.16, 0.7, 47.31], [6.01, 3.34, 47.3], [1.54, 5.91, 47.61], [8.33, 0.94, 47.29], [0.84, 3.11, 47.29], [3.4, 3.43, 46.77], [0.86, 8.35, 46.81], [5.77, 0.61, 46.78], [8.31, 5.87, 46.82], [7.02, 2.07, 46.11], [2.15, 1.97, 46.12], [2.08, 7.01, 45.89], [7.09, 7.2, 45.89], [0.16, 4.46, 46.01], [4.21, 9.89, 45.95], [9.01, 9.76, 46.01], [4.96, 4.32, 45.95], [1.01, 0.57, 45.03], [3.47, 5.7, 45.09], [8.16, 3.47, 45.03], [5.7, 8.51, 45.09], [0.83, 6.05, 44.68], [8.34, 8.16, 44.68], [5.59, 3.01, 44.62], [3.58, 1.03, 44.62], [6.09, 5.78, 44.78], [1.33, 3.33, 44.59], [7.84, 0.71, 44.59], [3.08, 8.43, 44.78], [4.59, 7.11, 43.95], [9.3, 2.02, 43.87], [2.22, 10.0, 43.53], [6.94, 9.34, 43.54], [6.95, 4.21, 43.52], [2.24, 4.87, 43.54], [4.58, 2.02, 43.14], [9.3, 7.11, 43.15], [3.09, 3.34, 42.45], [7.8, 5.78, 42.45], [1.37, 8.44, 42.45], [6.08, 0.7, 42.45], [8.33, 3.05, 42.38], [0.84, 0.99, 42.37], [3.6, 6.09, 42.38], [5.57, 8.13, 42.38], [8.17, 8.52, 42.0], [5.71, 3.44, 42.0], [1.0, 5.69, 42.0], [3.46, 0.6, 42.0], [2.23, 7.11, 41.06], [6.94, 7.11, 41.06], [6.94, 2.02, 41.06], [2.23, 2.02, 41.06], [4.93, 9.65, 41.06], [8.96, 4.56, 41.06], [4.24, 4.57, 41.06], [0.22, 9.65, 41.06], [5.71, 5.69, 40.12], [8.17, 0.6, 40.12], [3.46, 8.52, 40.12], [1.0, 3.44, 40.12], [5.56, 0.99, 39.75], [3.61, 3.05, 39.75], [0.85, 8.13, 39.75], [8.32, 6.09, 39.75], [1.37, 0.7, 39.67], [6.08, 8.44, 39.68], [3.09, 5.78, 39.68], [7.8, 3.34, 39.67], [9.3, 2.02, 38.94], [4.59, 7.11, 38.94], [6.94, 4.91, 38.58], [2.23, 4.21, 38.58], [2.23, 9.3, 38.58], [6.94, 10.0, 38.58], [9.3, 7.11, 38.23], [4.59, 2.02, 38.23], [7.8, 8.43, 37.5], [3.09, 0.69, 37.49], [6.08, 3.35, 37.49], [1.37, 5.78, 37.49], [3.61, 8.13, 37.42], [5.56, 6.08, 37.42], [8.32, 1.0, 37.42], [0.86, 3.04, 37.42], [3.46, 3.44, 37.04], [1.0, 8.53, 37.04], [5.71, 0.6, 37.05], [8.17, 5.69, 37.05], [6.94, 2.02, 36.11], [2.23, 2.02, 36.11], [2.23, 7.1, 36.11], [6.94, 7.11, 36.11], [0.21, 4.56, 36.11], [4.24, 9.65, 36.11], [8.96, 9.65, 36.11], [4.93, 4.56, 36.11], [1.0, 0.6, 35.17], [3.46, 5.69, 35.17], [8.17, 3.44, 35.17], [5.71, 8.53, 35.17], [0.84, 6.08, 34.79], [8.33, 8.13, 34.79], [5.57, 3.04, 34.79], [3.6, 1.0, 34.79], [6.08, 5.78, 34.72], [1.37, 3.35, 34.72], [7.8, 0.69, 34.72], [3.09, 8.43, 34.72], [4.59, 7.11, 34.04], [9.3, 2.02, 34.02], [2.22, 9.96, 33.63], [6.96, 9.29, 33.63], [6.95, 4.25, 33.63], [2.21, 4.92, 33.63], [4.59, 2.02, 33.23], [9.3, 7.1, 33.27], [3.09, 3.34, 32.4], [7.82, 5.79, 32.53], [1.35, 8.42, 32.54], [6.08, 0.69, 32.39], [8.35, 3.07, 32.49], [0.82, 0.97, 32.49], [3.58, 6.13, 32.57], [5.59, 8.08, 32.56], [8.18, 8.54, 32.11], [5.72, 3.42, 32.1], [0.99, 5.67, 32.11], [3.45, 0.61, 32.1], [2.1, 7.07, 31.01], [7.05, 7.14, 31.02], [7.1, 2.13, 31.25], [2.07, 1.92, 31.27], [4.92, 9.44, 31.27], [9.0, 4.63, 31.09], [4.25, 4.77, 31.29], [0.17, 9.58, 31.1], [5.77, 5.64, 30.25], [8.3, 0.8, 30.33], [3.4, 8.56, 30.27], [0.86, 3.23, 30.32], [0.83, 8.22, 29.81], [8.34, 6.01, 29.81], [1.52, 0.75, 29.63], [6.0, 8.47, 29.97], [3.16, 5.71, 30.0], [7.65, 3.29, 29.6], [9.3, 2.0, 29.19], [4.57, 7.08, 29.19], [6.99, 5.11, 28.67], [2.18, 9.15, 28.68], [3.01, 7.44, 27.99], [6.08, 6.72, 27.9]], "largest_force_eV_per_A": 0.026}, "notes_on_the_results": {"warnings": ["Sc₂O₃'s bare levels, and so the dipole, are those of its partly filled plane, and may be far from a real surface's. So may the line-up, where the crystals hardly bond."]}, "run_times": ["structure search with the learned potential PET-MAD and D3 (352 atoms): 1,119 s on 16 vCPUs (AMD EPYC).", "r²SCAN+rVV10 potentials and edges of a bulk crystal in our DFT code, 2 runs (8 to 40 atoms): 5 to 10 s each on 16 vCPUs (AMD EPYC, Intel Xeon).", "HSE06 band edges of a bulk crystal in our DFT code (8 atoms): 7 s on 16 vCPUs (AMD EPYC).", "HSE06 band edges of a bulk crystal in our DFT code (40 atoms): 41 s on 60 vCPUs (AMD EPYC).", "r²SCAN+rVV10 relaxation of a slab in our DFT code, 5 runs (160 to 352 atoms): 88 to 753 s each on 16 vCPUs (AMD EPYC).", "r²SCAN+rVV10 single point of a slab in our DFT code, 5 runs (160 to 352 atoms): 35 to 569 s each on 16 vCPUs (AMD EPYC, Intel Xeon)."]}